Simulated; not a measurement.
{"property": "wetting of a surface by a metal: the energies of its first pseudomorphic layers", "metal": "Os", "substrate": "Cu(100)", "series": ["Whole layers on Cu(100), by the metal", "Whole layers of Os, by the substrate"], "slab": "The slab was cut from the bulk crystal, and its lowest 2 atoms are held. Its cell has 9 atoms.", "method": "Plane-wave PAW DFT, with a dipole correction, a 19×19 k-mesh and 0.15 eV of Gaussian smearing, from which the energies are extrapolated to none. r²SCAN+rVV10 (cutoff 570 eV) chose the structures. PBEsol (420 eV), rev-vdW-DF2 (420 eV) and RPBE (420 eV) relaxed those again wherever they give a value, with no wider search. Each of these has its own lattice constant. In the DFT code each final energy had a search for lower electronic states with collinear spins, which doesn't try every magnetic order. There is no spin–orbit, zero-point or thermal term, and no vibrations were calculated. The free atom is in each method's lowest state, which needn't be the real atom's.", "search": "Each layer has one atom in the face's smallest cell. It was relaxed from each deep hollow of the best stack so far. Each method then relaxed the best again from a shifted start with no symmetry, while the other places may be saddles. The buried layer began as the first, with its atom and the substrate's top one swapped. The face's smallest cell allows nothing with a longer period, such as a slightly denser or looser layer, a dislocation, a ripple, or an alloy or antiferromagnetic order within a layer, any of which could lie lower. The clean face is unreconstructed too, which favours wetting where the real one reconstructs.", "definitions": "A layer's energy is the best stack's with it less the best without it, for each atom, over the unstrained bulk metal. If the first is negative, a whole layer is lower than large islands on this bare surface, so the metal wets it in equilibrium. If it's positive, this pseudomorphic layer alone doesn't wet.", "known_errors": "This method missed our own mark against measurements. In r²SCAN+rVV10 the first layer's sign gave the observed growth in 29 of 35 pairs, and wrongly said 'wets' in 1 and 'does not wet' in 5, while guessing that metals alone are wetted gets 29. Most of the latter misses are cobalt's. Real growth needn't be in equilibrium, and no nitride or carbide was among those pairs. On twelve of their own faces, metals' layers, which should be zero, were within 0.04 eV of it (about 1% of their cohesive energies). The smallest cell can hold a layer that isn't stable. Growing a stack layer by layer can miss a lower one. ", "layers'_energies_over_the_bulk_metal_eV": {"layer 1": {"r²SCAN+rVV10": 1.43, "PBEsol": 1.42, "rev-vdW-DF2": 1.41, "RPBE": 1.42}, "layer 2": {"r²SCAN+rVV10": 0.83, "PBEsol": 0.74, "rev-vdW-DF2": 0.65, "RPBE": 0.44}, "layer 3": {"r²SCAN+rVV10": 0.59, "PBEsol": 0.55, "rev-vdW-DF2": 0.47, "RPBE": 0.4}}, "agreement_on_the_sign": {"layer 1": "all 4 methods agree", "layer 2": "all 4 methods agree", "layer 3": "all 4 methods agree"}, "first_layer's_change_of_the_surface_energy_J_per_m2": {"r²SCAN+rVV10": 3.63, "PBEsol": 3.58, "rev-vdW-DF2": 3.48, "RPBE": 3.38}, "first_layer's_binding_against_free_atoms_eV": {"r²SCAN+rVV10": 7.13, "PBEsol": 8.04, "rev-vdW-DF2": 7.3, "RPBE": 6.17}, "first_layer_buried_under_the_substrate's_top_layer_over_lying_on_it_eV": {"r²SCAN+rVV10": -0.28, "PBEsol": -0.3, "rev-vdW-DF2": -0.31, "RPBE": -0.36}, "free_atom's_unpaired_electrons": {"r²SCAN+rVV10": 4.0, "PBEsol": 4.0, "rev-vdW-DF2": 4.0, "RPBE": 4.0}, "bulk_metal_cohesive_energy_eV": {"r²SCAN+rVV10": 8.56, "PBEsol": 9.46, "rev-vdW-DF2": 8.71, "RPBE": 7.59}, "in_r²SCAN+rVV10": {"surface_cell_ang": [[2.518, 0.0], [0.0, 2.518]], "bulk_metal": "hcp, with a = 2.731 Å and c = 4.309 Å", "principal_strains_of_the_layers_percent": {"against fcc (100) at the same volume per atom": [-6.7, -6.7]}, "clean_slab": {"work_function_eV": 4.64}, "with 1 layer": {"neighbours_beneath_from_the_first_layer_up": ["4 Cu at 2.66 Å, and straight above Cu at a depth of 3.79 Å"], "bader_charges_from_the_first_layer_up_e": [-0.13], "Hirshfeld_moments_from_the_first_layer_up_muB": [0.0], "top_layer's_d_band_centre_within_-10_to_8_eV_of_the_Fermi_level_eV": -1.89, "work_function_eV": 5.75, "atoms_ang": ["Cu 0.000 0.000 2.000", "Cu 1.259 1.259 3.780", "Cu 0.000 0.000 5.570", "Cu 1.259 1.259 7.358", "Cu 0.000 0.000 9.144", "Cu 1.259 1.259 10.928", "Cu 0.000 0.000 12.710", "Cu 1.259 1.259 14.489", "Cu 0.000 0.000 16.302", "Os 1.259 1.259 18.280"]}, "with 2 layers": {"neighbours_beneath_from_the_first_layer_up": ["4 Cu at 2.67 Å, and straight above Cu at a depth of 3.78 Å", "4 Os at 2.61 Å, and straight above Cu at a depth of 3.90 Å"], "bader_charges_from_the_first_layer_up_e": [-0.01, -0.05], "Hirshfeld_moments_from_the_first_layer_up_muB": [0.0, 0.0], "top_layer's_d_band_centre_within_-10_to_8_eV_of_the_Fermi_level_eV": -1.93, "work_function_eV": 5.45, "atoms_ang": ["Cu 0.000 0.000 2.000", "Cu 1.259 1.259 3.780", "Cu 0.000 0.000 5.568", "Cu 1.259 1.259 7.354", "Cu 0.000 0.000 9.138", "Cu 1.258 1.258 10.921", "Cu -0.001 -0.001 12.703", "Cu 1.258 1.258 14.481", "Cu -0.001 -0.001 16.270", "Os 1.258 1.258 18.256", "Os 2.516 2.516 20.172"]}, "with 3 layers": {"neighbours_beneath_from_the_first_layer_up": ["4 Cu at 2.67 Å, and straight above Cu at a depth of 3.77 Å", "4 Os at 2.66 Å, and straight above Cu at a depth of 3.96 Å", "4 Os at 2.69 Å, and straight above Os at a depth of 3.98 Å"], "bader_charges_from_the_first_layer_up_e": [-0.07, 0.09, -0.07], "Hirshfeld_moments_from_the_first_layer_up_muB": [0.0, 0.0, 0.0], "top_layer's_d_band_centre_within_-10_to_8_eV_of_the_Fermi_level_eV": -1.92, "work_function_eV": 5.55, "atoms_ang": ["Cu 0.000 0.000 2.000", "Cu 1.259 1.259 3.780", "Cu 0.000 0.000 5.569", "Cu 1.259 1.259 7.354", "Cu 0.000 0.000 9.138", "Cu 1.259 1.259 10.922", "Cu 0.000 0.000 12.702", "Cu 1.259 1.259 14.477", "Cu 0.000 0.000 16.266", "Os 1.259 1.259 18.250", "Os 2.518 2.518 20.222", "Os 3.776 3.776 22.235"]}, "with the buried layer": {"top_atoms_ang": ["Cu 0.000 0.000 12.688", "Cu 1.259 1.259 14.492", "Os 0.000 0.000 16.473", "Cu 1.259 1.259 18.396"]}}, "run_times": ["r²SCAN+rVV10 relaxation of a bulk metal in the DFT code, 2 runs (1 to 2 atoms): 8 to 18 s each on 8 vCPUs (AMD EPYC).", "r²SCAN+rVV10 relaxation of a clean slab (9 atoms): 85 s on 16 vCPUs (AMD EPYC).", "r²SCAN+rVV10 relaxation of whole layers, with the search for lower states, in the DFT code, 4 runs (10 to 12 atoms): 347 to 353 s each on 8 vCPUs (AMD EPYC).", "r²SCAN+rVV10 relaxation of whole layers from a shifted start, with no symmetry, in the DFT code, 8 runs (10 to 12 atoms): 97 to 202 s each on 8 vCPUs (AMD EPYC).", "PBEsol relaxation of a bulk metal in the DFT code, 2 runs (1 to 2 atoms): 7 to 9 s each on 8 vCPUs (AMD EPYC).", "PBEsol relaxation of a clean slab (9 atoms): 9 s on 16 vCPUs (AMD EPYC).", "PBEsol relaxation of whole layers, with the search for lower states, in the DFT code, 4 runs (10 to 12 atoms): 77 to 111 s each on 8 vCPUs (AMD EPYC).", "PBEsol relaxation of whole layers from a shifted start, with no symmetry, in the DFT code, 4 runs (10 to 12 atoms): 61 to 70 s each on 8 vCPUs (AMD EPYC).", "rev-vdW-DF2 relaxation of a bulk metal in the DFT code, 2 runs (1 to 2 atoms): 8 to 17 s each on 8 vCPUs (AMD EPYC).", "rev-vdW-DF2 relaxation of a clean slab (9 atoms): 8 s on 16 vCPUs (AMD EPYC).", "rev-vdW-DF2 relaxation of whole layers, with the search for lower states, in the DFT code, 4 runs (10 to 12 atoms): 91 to 160 s each on 8 vCPUs (AMD EPYC, Intel Xeon).", "rev-vdW-DF2 relaxation of whole layers from a shifted start, with no symmetry, in the DFT code, 4 runs (10 to 12 atoms): 57 to 95 s each on 8 vCPUs (AMD EPYC).", "RPBE relaxation of a bulk metal in the DFT code, 2 runs (1 to 2 atoms): 6 to 9 s each on 8 vCPUs (AMD EPYC).", "RPBE relaxation of a clean slab (9 atoms): 9 s on 16 vCPUs (AMD EPYC).", "RPBE relaxation of whole layers, with the search for lower states, in the DFT code, 4 runs (10 to 12 atoms): 103 to 165 s each on 8 vCPUs (AMD EPYC).", "RPBE relaxation of whole layers from a shifted start, with no symmetry, in the DFT code, 4 runs (10 to 12 atoms): 59 to 149 s each on 8 vCPUs (AMD EPYC, Intel Xeon).", "r²SCAN+rVV10 single point of a clean slab, with the search for lower states, in the DFT code (9 atoms): 98 s on 16 vCPUs (AMD EPYC).", "r²SCAN+rVV10 states of a free atom in the DFT code (1 atoms): 363 s on 8 vCPUs (AMD EPYC).", "PBEsol single point of a clean slab, with the search for lower states, in the DFT code (9 atoms): 33 s on 16 vCPUs (AMD EPYC).", "PBEsol states of a free atom in the DFT code (1 atoms): 23 s on 8 vCPUs (AMD EPYC).", "rev-vdW-DF2 single point of a clean slab, with the search for lower states, in the DFT code (9 atoms): 34 s on 16 vCPUs (AMD EPYC).", "rev-vdW-DF2 states of a free atom in the DFT code (1 atoms): 43 s on 8 vCPUs (AMD EPYC).", "RPBE single point of a clean slab, with the search for lower states, in the DFT code (9 atoms): 40 s on 16 vCPUs (AMD EPYC).", "RPBE states of a free atom in the DFT code (1 atoms): 55 s on 8 vCPUs (AMD EPYC)."]}